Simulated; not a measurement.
{"formula": "La3Pt2Sn4", "space_group": "C2/m", "property": "orbital make-up of the electronic states", "method": {"name": "r²SCAN, with Löwdin's projections of the states", "program": "our DFT code", "known_error": "In our tests on 61 crystals, our DFT code and VASP agreed within 0.05 eV on a centre and 1 point on a share nine times in ten, but another choice of orbitals often changes a share by 10 to 60% of itself, and typically moves a centre by 0.1 eV, or by 0.3 for an early metal's d and 0.7 for a metal's p."}, "notes": ["Our DFT code projects the states on free atoms' orbitals, made orthogonal by Löwdin's method, and our own script averages over energy, so counts and shares are approximate.", "A shell's centre is the mean energy of the middle 80% of its filled states, over all its element's atoms, and its marks are the means around their 10% and 90% points. Its count includes its share of the bonds, so a formally empty shell has one too.", "Energies are from the Fermi level, and states are counted down to −12 eV, or −17 for La 5d, Sn 5s and Sn 5p. A shell may have gaps between its marks, so its centre is a mean and needn't be a level. Weight in a distant band can pull a mark far out, and the centre too.", "Densities of states are of both spins, and are converged to about 5%, except beside narrow peaks and in dips. Those at the Fermi level are averaged over about 0.1 eV, so beside a steep edge they take in its tail.", "The rest of the states lies in shells that aren't named, such as most elements' outer s, or in no orbital, as between the atoms. Most metals' empty p shells aren't projected on, so their neighbours' counts and shares take in part of that weight.", "The d shell of La is wide enough to take in part of the neighbours' states, so its weight in the filled states and at the Fermi level can be too high.", "The f shell of La is empty in the free atom, so its count is mixed in from other states, and its weight in the filled states and at the Fermi level depends much on the projection.", "These states are calculated without spin–orbit coupling, which would split Pt 5d and Sn 5p."], "values": {"filled_shells": {"La 5d": {"electrons_per_atom": 2.0, "centre_eV": -2.14, "lower_mark_eV": -6.6, "upper_mark_eV": -0.3}, "La 4f": {"electrons_per_atom": 0.2, "centre_eV": -1.49, "lower_mark_eV": -4.3, "upper_mark_eV": -0.2}, "Pt 5d": {"electrons_per_atom": 9.0, "centre_eV": -3.12, "lower_mark_eV": -4.2, "upper_mark_eV": -1.8}, "Sn 5s": {"electrons_per_atom": 1.3, "centre_eV": -7.53, "lower_mark_eV": -9.1, "upper_mark_eV": -3.2}, "Sn 5p": {"electrons_per_atom": 2.8, "centre_eV": -2.41, "lower_mark_eV": -5.4, "upper_mark_eV": -0.5}}, "states_at_the_fermi_level_per_eV_per_atom": 0.44, "mean_states_per_eV_per_atom_in_ranges_from_the_fermi_level": {"−1.5 to 0 eV": 0.69, "−0.3 to 0 eV": 0.62, "0 to 0.3 eV": 0.29, "0 to 1.5 eV": 0.43}, "shares_at_the_fermi_level_percent": {"La 5d": 39, "Sn 5p": 35, "Pt 5d": 12, "La 4f": 6, "Sn 5s": 2, "the rest": 7}, "states_at_the_fermi_level_per_eV_per_atom_of_its_element": {"La 5d": 0.52, "La 4f": 0.073, "Pt 5d": 0.24, "Sn 5s": 0.017, "Sn 5p": 0.34}}, "structure": {"cell": {"a": 11.959, "b": 4.7, "c": 9, "beta": 102.78}, "sites": [["La", "2a", 0, 0, 0], ["La", "4i", 0.3431, 0, 0.3429], ["Pt", "4i", 0.4084, 0, 0.7293], ["Sn", "4i", 0.0676, 0, 0.3868], ["Sn", "4i", 0.2675, 0, 0.9143]], "relaxed_in": "r²SCAN", "starting_structure": "a guess, made by putting other elements into a known structure and scaling its cell"}, "ground_state": {"method": "r²SCAN", "program": "our DFT code", "energy_above_hull_meV_per_atom": 36, "magnetic_order": "none"}, "notes_on_the_results": {"notes": ["Within 1.5 eV of the Fermi level the density of states, per eV and atom and averaged over about 0.1 eV, is highest (0.91) at −0.55 eV. It stays above half of that from −2.33 to −0.03 eV, which reaches beyond those 1.5 eV. Within 1.5 eV of the Fermi level it is lowest (0.25) at +0.20 eV."]}, "run_times": {"this_property": ["Our DFT code, r²SCAN single point with density of states (9 atoms, 256 k-points, 1,800-point k-mesh for the density of states): 43 s on 16 vCPUs (AMD EPYC)."]}}